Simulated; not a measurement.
{"material": "amorphous Ge₂₂Si₅Se₇₃", "family": "chalcogenide glasses", "design": {"Ge": 22, "As": 0, "Sb": 0, "Si": 5, "Ga": 0, "chalcogens": {"Se": 100}}, "nominal_atomic_percent": {"Ge": 22, "Si": 5, "Se": 73.0}, "method": "One small cell of this glass, which a learned potential quenched from the melt. r²SCAN-D3 in the DFT code relaxed the atoms without spin, in a cell whose volume the potential had set, and HSE06 was run on the result. A gap lies between a cell's highest filled and lowest empty levels at Γ. The gap without tail states leaves about four orbitals per hundred atoms out of each band. The formation energy is from the elements' crystals, with no correction. The quench is many orders of magnitude faster than any real melt's, and the glass has no hydrogen or pores, so a deposited film may be denser or lighter. This composition may crystallise or unmix when it is really melted. In tests r²SCAN-D3 lowered the potential's resting cells by 20 to 75 meV/atom, so the potential's structures are approximate.", "check_against_measurements": "None of these values has been checked against measurements.", "atoms_in_the_cell": {"Ge": 17, "Se": 58, "Si": 4}, "shows_crystalline_order": false, "formation_energy_ev_per_atom": -0.178, "r2scan_gap_ev": 0.555, "r2scan_gap_without_tail_states_ev": 1.722, "hse06_gap_ev": 1.083, "hse06_gap_without_tail_states_ev": 2.317, "relaxation": {"converged": true, "steps": 14, "energy_change_ev": -1.902, "largest_force_left_ev_per_angstrom": 0.05}, "structure_from_the_learned_potential": {"cubic_cell_side_angstrom": 13.809, "positions_angstrom": {"Ge": [[12.659, 7.624, 4.336], [6.185, 12.945, 12.736], [0.122, 8.421, 7.325], [4.444, 6.525, 10.498], [8.335, 0.778, 10.16], [5.033, 4.239, 2.46], [9.828, 0.272, 7.11], [13.319, 11.069, 13.696], [8.514, 3.003, 2.08], [5.905, 11.982, 2.329], [9.44, 6.12, 3.955], [6.185, 8.404, 7.691], [10.117, 2.93, 12.747], [4.826, 5.42, 13.404], [3.054, 11.294, 0.11], [11.286, 7.719, 0.993], [8.219, 11.77, 4.465]], "Se": [[6.079, 5.081, 11.411], [8.204, 11.787, 12.882], [1.981, 11.302, 5.517], [8.146, 3.862, 13.721], [13.126, 6.798, 2.153], [1.553, 3.41, 3.28], [1.878, 9.265, 8.695], [4.509, 8.646, 6.016], [10.884, 6.473, 12.772], [4.073, 3.349, 0.49], [9.96, 13.353, 4.841], [7.183, 6.266, 4.861], [2.043, 13.382, 0.717], [9.252, 7.729, 2.228], [7.515, 6.476, 7.187], [0.26, 6.765, 10.572], [10.933, 12.616, 8.618], [13.022, 0.685, 12.101], [8.749, 9.813, 5.711], [0.031, 12.607, 1.631], [12.422, 9.996, 4.362], [12.971, 12.27, 11.618], [0.92, 7.227, 5.462], [0.826, 13.704, 8.216], [9.36, 12.465, 10.514], [3.256, 5.408, 8.753], [5.344, 8.644, 9.894], [2.813, 1.819, 10.778], [7.649, 0.766, 7.861], [6.335, 1.103, 11.378], [11.132, 2.302, 6.972], [12.655, 6.904, 8.679], [6.002, 12.578, 4.644], [1.381, 9.655, 13.41], [7.567, 10.357, 7.656], [10.314, 4.017, 3.241], [0.011, 3.744, 5.024], [10.85, 0.907, 13.796], [11.961, 4.437, 13.157], [12.433, 10.195, 6.697], [9.882, 2.607, 10.383], [0.111, 3.471, 8.691], [3.206, 0.891, 5.541], [8.116, 11.147, 2.142], [12.563, 1.752, 5.187], [4.277, 10.299, 1.911], [9.217, 0.741, 1.751], [6.612, 2.797, 3.5], [3.427, 2.525, 7.231], [3.329, 4.752, 4.072], [5.934, 6.244, 1.529], [11.228, 10.064, 0.429], [3.198, 6.898, 12.505], [4.383, 11.567, 11.953], [1.758, 3.642, 11.833], [4.248, 11.997, 8.09], [10.961, 6.668, 5.696], [5.512, 0.097, 1.009]], "Si": [[3.214, 10.21, 7.088], [2.565, 12.997, 6.909], [1.783, 1.906, 8.72], [1.38, 4.881, 9.945]]}}, "structure_relaxed_by_dft": {"cubic_cell_side_angstrom": 13.809, "positions_angstrom": {"Ge": [[12.691, 7.716, 4.31], [5.895, 12.855, 12.567], [0.259, 8.418, 7.359], [4.548, 6.394, 10.436], [8.216, 0.829, 10.224], [4.976, 4.028, 2.491], [9.809, 0.443, 7.03], [13.352, 11.252, 0.071], [8.558, 2.968, 2.009], [5.931, 11.901, 2.248], [9.501, 6.045, 3.957], [6.351, 8.423, 7.636], [10.086, 3.347, 12.721], [4.754, 5.244, 13.398], [3.049, 11.272, 0.241], [11.213, 7.916, 1.055], [8.101, 11.812, 4.472]], "Se": [[6.107, 4.926, 11.473], [7.761, 11.561, 12.611], [2.049, 11.165, 5.457], [8.204, 4.246, 0.042], [13.082, 6.943, 2.106], [1.387, 3.898, 3.182], [2.061, 9.187, 8.674], [4.694, 8.624, 5.945], [11.018, 7.082, 12.631], [3.886, 3.242, 0.532], [9.595, 13.645, 4.737], [7.301, 5.862, 4.993], [2.245, 13.319, 1.221], [9.218, 7.804, 2.371], [7.539, 6.368, 7.259], [0.471, 6.625, 10.591], [10.849, 12.875, 8.581], [13.43, 0.757, 11.943], [8.765, 9.863, 5.672], [0.005, 12.725, 1.83], [12.389, 10.06, 4.467], [12.98, 12.355, 11.708], [0.973, 7.308, 5.387], [0.755, 13.415, 8.187], [9.175, 12.48, 10.453], [3.414, 5.322, 8.635], [5.587, 8.46, 9.904], [2.025, 1.307, 11.083], [7.749, 1.209, 7.9], [6.084, 1.036, 11.254], [11.167, 2.431, 6.75], [12.775, 7.028, 8.825], [5.801, 12.405, 4.564], [1.303, 9.698, 13.675], [7.847, 10.273, 7.788], [10.333, 3.947, 3.233], [13.611, 3.934, 4.8], [11.192, 1.683, 0.247], [11.9, 4.926, 12.614], [12.311, 9.963, 6.803], [9.625, 2.776, 10.472], [0.153, 3.407, 8.606], [3.173, 0.906, 5.735], [8.233, 11.366, 2.128], [12.88, 1.655, 5.284], [4.536, 10.075, 1.652], [9.252, 0.816, 1.256], [6.639, 2.596, 3.36], [3.648, 1.952, 7.802], [3.531, 4.17, 4.356], [5.681, 6.131, 1.597], [11.214, 10.293, 0.566], [3.15, 6.723, 12.375], [3.871, 11.746, 11.883], [1.983, 3.576, 11.785], [4.339, 11.92, 8.048], [11.075, 6.565, 5.64], [5.378, 13.803, 0.934]], "Si": [[3.35, 10.118, 7.026], [2.606, 12.848, 6.882], [1.58, 1.628, 8.745], [1.542, 4.751, 9.815]]}}, "run_times": ["a learned potential's quench at 0.5 K/ps in LAMMPS, 4 melts to a run, 4 runs (400 atoms): 5,978 to 6,687 s each on 4 vCPUs (AMD EPYC).", "a learned potential's quench of 6 small cells in LAMMPS (81 atoms): 234 s on 4 vCPUs (AMD EPYC).", "r²SCAN-D3 relaxation, 6 runs (79 to 81 atoms): 145 to 508 s each on 16 vCPUs (AMD EPYC, Intel Xeon).", "r²SCAN-D3 single point, 6 runs (79 to 81 atoms): 10 to 35 s each on 16 vCPUs (AMD EPYC, Intel Xeon).", "HSE06 single point, 6 runs (79 to 81 atoms): 31 to 71 s each on 16 vCPUs (AMD EPYC, Intel Xeon)."]}